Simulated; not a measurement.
{"material": "P6₃/mmc Lu(10-10) on P4mm BaTiO₃(100)", "family": "metals on semiconductors and insulators", "design": {"substrate": "BaTiO3", "film": "Lu", "fit": 1}, "method": "One abrupt interface between two stoichiometric slabs in vacuum, at 0 K, with the film strained to the substrate. The bulk runs that line the slabs up are on that build too, but HSE06's edges are from an earlier one, and keep the places that they have there against the middle of r²SCAN+rVV10's gap. Indices are on the axes of each space group's standard setting. Each crystal was relaxed beforehand in r²SCAN+rVV10 in VASP. The learned potential PET-MAD ranked its faces and endings, and with D3 chose the arrangement, and but for magnetic metals and some other magnets set the film's thinning and inner displacements and each slab's far face, which DFT holds as they are. On earlier builds of our DFT code (PAW, 480 eV, dipole correction), r²SCAN+rVV10 first relaxed up to 6 Å on each side of the interface, and the same atoms of each slab alone, for up to three pairs of endings. The values are those of the pair with the highest work of separation less the cost of its two cuts, which is the potential's less what the bare slabs gain in DFT. Band edges are those of the unstrained bulk crystals in HSE06, plus any spin–orbit shift, lined up by the atoms' potentials in each slab's middle, and followed to the interface along any field there. The spin–orbit shifts of BaTiO₃ are from r²SCAN in VASP.", "check_against_measurements": {"summary": "The barriers were compared with published measurements on 249 pairs, whatever face was measured and with a pair's two barriers related by its measured gap, and were 0.45 eV off for electrons and 0.53 for holes (root mean square), with the largest misses on wide gaps. Their differences between two substrates under one metal beat predicting none, though for electrons only narrowly without the gaps of over 5 eV, but those between two metals on one substrate didn't: they were 0.44 eV off against 0.38, though 70% of those measured at 0.2 eV or more had the right sign. The works were compared with those of 62 pairs, mostly from liquid drops on ceramics or glass and then raised by 28% (the median by which the solid metals' calculated surface energies exceed their liquids' measured surface tensions), and were 0.76 J/m² too high on average, most of all on nitrides, SiC and diamond, and their differences were worse than predicting none (1.04 against 0.54 J/m²). The dipole is unchecked. Where two metals' barriers were calculated to differ by 0.65 eV or more, the measured difference was typically a third of that, so a ranking of metals is the calculation's, and may not hold in real contacts. The 25 electron barriers that were calculated at 0.6 eV or less, with 1.5 eV or more for holes, were 0.5 eV too low on average. About a fifth of the library was added after this comparison: most of its magnets, ordered alloys and semimetals, every crystal of over 24 atoms, and those with Pr, Nd or a noble gas. Eleven electron barriers with those metals, seven of them Cr's, were then 0.77 eV off, or 0.43 without Cr on BN, which was 2.2 eV too low. Three more were stopped unfinished.", "properties": {"electron barrier": {"bar": "missed, with an error in a change of substrate of 0.63 eV, against a bar of 0.40 and 1.31 for predicting no change", "least_change_taken_as_resolved": "0.65 eV"}, "hole barrier": {"bar": "missed, with an error in a change of substrate of 0.80 eV, against a bar of 0.40 and 1.71 for predicting no change", "least_change_taken_as_resolved": "0.8 eV"}}, "failed": {"a barrier's change between two metals on one substrate": "an error of 0.44 eV, against a bar of 0.40 and 0.38 for predicting no change", "work of separation": "an error in a change of 1.04 J/m², against a bar of 0.45 and 0.54 for predicting no change"}}, "known_limit": "Against measurements of liquid metals on crystals with a gap, this method's works of separation did worse than predicting no change. They are those of ideal, clean faces, and can be many times the measured ones, above all on diamond, SiC and nitrides.", "warnings": ["Nothing tests how far the two crystals would react in time, or whether this interface could be grown. Other faces, endings or oxygen contents can give very different values."], "caution": "Some of these results are doubtful; see the notes after them.", "substrate": {"formula": "BaTiO3", "space_group": "P4mm", "lattice_lengths_A": [3.976, 3.976, 4.038], "face": "(100)", "cells_in_the_ending": 1, "outer_planes_before_relaxing": "TiO₂, BaO at 2.0 Å", "on_the_relaxed_bare_face": "each element's outermost atom lies at a depth of 0.0 Å for O, 0.1 Å for Ti and 1.9 Å for Ba", "hse06_gap_eV": 3.28, "r2scan_rvv10_gap_without_spin_orbit_coupling_eV": 2.21, "spin_orbit_coupling_included": true, "bare_ionisation_energy_eV": 7.43, "bare_electron_affinity_eV": 4.14}, "film": {"formula": "Lu", "space_group": "P6_3/mmc", "lattice_lengths_A": [3.5, 3.5, 5.46], "face": "(10-10)", "cells_in_the_ending": 1, "outer_planes_before_relaxing": "Lu, Lu at 1.0 Å", "note": "The lattice lengths are the unstrained crystal's, and the bare levels the strained film's.", "bare_work_function_eV": 3.65}, "fit": "5 cells of Lu(10-10) on 6 of BaTiO₃(100), with [2-423] along [012], in 96.3 Å² and 190 atoms; the film is strained by +2.1% and −1.2% in the plane and −0.6% along its normal", "values": {"electron_barrier_eV": 0.02, "hole_barrier_eV": 3.27, "work_of_separation_J_per_m2": 2.61, "shortest_distance_across_A": 2.14, "interface_dipole_eV": -0.51}, "standard_errors": {"electron_barrier_eV": 0.2, "hole_barrier_eV": 0.2, "interface_dipole_eV": 0.2}, "definitions": {"electron_barrier_eV": "The substrate's conduction edge less the Fermi level.", "hole_barrier_eV": "The Fermi level less the substrate's valence edge.", "work_of_separation_J_per_m2": "The energy to part the interface into two relaxed slabs, with the film still strained.", "shortest_distance_across_A": "The shortest distance between an atom of the substrate and one of the film.", "interface_dipole_eV": "How far joining raises the film's levels against the substrate's, from where a common vacuum level puts them.", "standard_errors": "Rough allowances for tied endings, a field in a slab, charge in r²SCAN's bands or a semimetal's gap on the k-mesh. They aren't statistical, and leave out the method's own error."}, "search": ["the learned potential PET-MAD, with D3's dispersion, relaxed 32 placings of 2 pairs of endings, and has a work of separation of 2.80 J/m² for this one", "BaTiO₃ ends, before relaxing and in one cell of its face, in TiO₂, BaO at 2.0 Å", "Lu ends, before relaxing and in one cell of its face, in Lu, Lu at 1.0 Å"], "other_endings": [], "bonding": "shortest distance across 2.14 Å (Lu–O, the film's atom first); contacts within 1.17 times their covalent radii and 0.7 Å of both atoms' shortest: Lu–O 20.8 per nm² at 2.14–2.62 Å, Lu–Ti 4.2 per nm² at 2.79–3.05 Å", "structure": {"cell_A": [[3.976, 8.076, 0.0], [-7.952, 8.076, 0.0], [0.0, 0.0, 43.2]], "symbols": "Ba O Ti O O Ba O Ti O O Ba O Ti O O Ba O Ti O O Ba O Ti O O Ba O Ti O O Ba O Ti O O Ba O Ti O O Ba O Ti O O Ba O Ti O O Ba O Ti O O Ba O Ti O O Ba O Ti O O Ba O Ti O O Ba O Ti O O Ba O Ti O O Ba O Ti O O Ba O Ti O O Ba O Ti O O Ba O Ti O O Ba O Ti O O Ba O Ti O O Ba O Ti O O Ba O Ti O O Ba O Ti O O Ba O Ti O O Ba O Ti O O Ba O Ti O O Ba O Ti O O Ba O Ti O O Lu Lu Lu Lu Lu Lu Lu Lu Lu Lu Lu Lu Lu Lu Lu Lu Lu Lu Lu Lu Lu Lu Lu Lu Lu Lu Lu Lu Lu Lu Lu Lu Lu Lu Lu Lu Lu Lu Lu Lu", "substrate_atoms": 150, "positions_from_the_learned_potential_A": [[-3.97, 4.06, 6.96], [-2.0, 6.01, 6.91], [-1.97, 6.11, 8.8], [-1.99, 8.01, 8.81], [-3.98, 6.02, 8.82], [-3.97, 4.05, 10.86], [-1.99, 6.01, 10.85], [-1.99, 6.13, 12.82], [-1.99, 7.99, 12.82], [-3.98, 6.01, 12.82], [-3.98, 4.05, 14.81], [-1.99, 6.01, 14.81], [-1.99, 6.13, 16.8], [-1.99, 7.99, 16.8], [-3.98, 6.01, 16.8], [-3.98, 4.05, 18.79], [-1.99, 6.01, 18.79], [-2.0, 6.1, 20.71], [-1.97, 8.04, 20.8], [-3.95, 6.05, 20.79], [-4.0, 4.1, 22.65], [-1.94, 6.05, 22.74], [-1.96, 6.23, 24.63], [-1.82, 8.13, 24.91], [-3.87, 6.18, 24.85], [-3.97, 8.1, 6.96], [-2.0, 10.04, 6.91], [-1.97, 10.15, 8.8], [-1.99, 12.04, 8.81], [-3.98, 10.06, 8.82], [-3.97, 8.09, 10.86], [-1.99, 10.05, 10.85], [-1.99, 10.16, 12.82], [-1.99, 12.03, 12.82], [-3.98, 10.05, 12.82], [-3.98, 8.09, 14.81], [-1.99, 10.05, 14.81], [-1.99, 10.16, 16.8], [-1.99, 12.03, 16.8], [-3.98, 10.05, 16.8], [-3.98, 8.09, 18.79], [-1.99, 10.05, 18.79], [-1.99, 10.12, 20.71], [-1.99, 12.06, 20.8], [-3.97, 10.06, 20.82], [-3.97, 8.11, 22.75], [-1.98, 10.08, 22.9], [-1.83, 10.21, 24.85], [-1.69, 12.14, 24.81], [-3.53, 10.45, 25.77], [-3.97, 12.13, 6.96], [-2.0, 14.08, 6.91], [-5.95, 6.11, 8.8], [-5.97, 8.01, 8.81], [-3.98, 14.09, 8.82], [-3.97, 12.13, 10.86], [-1.99, 14.09, 10.85], [-5.96, 6.13, 12.82], [-5.96, 7.99, 12.82], [-3.98, 14.09, 12.82], [-3.98, 12.13, 14.81], [-1.99, 14.09, 14.81], [-5.96, 6.13, 16.8], [-5.96, 7.99, 16.8], [-3.98, 14.09, 16.8], [-3.98, 12.13, 18.79], [-1.99, 14.09, 18.79], [-5.97, 6.08, 20.73], [-5.98, 8.05, 20.78], [-4.0, 14.08, 20.82], [-3.96, 12.05, 22.76], [-5.94, 6.05, 22.72], [-5.86, 6.08, 24.67], [-6.05, 7.99, 24.97], [-3.83, 13.76, 24.96], [0.01, 0.02, 6.96], [-5.97, 10.04, 6.91], [-5.95, 10.15, 8.8], [-5.97, 12.04, 8.81], [-0.01, 1.98, 8.82], [0.0, 0.01, 10.86], [-5.97, 10.05, 10.85], [-5.96, 10.16, 12.82], [-5.96, 12.03, 12.82], [0.0, 1.97, 12.82], [0.0, 0.01, 14.81], [-5.96, 10.05, 14.81], [-5.96, 10.16, 16.8], [-5.96, 12.03, 16.8], [0.0, 1.97, 16.8], [0.0, 0.01, 18.79], [-5.96, 10.05, 18.79], [-5.97, 10.06, 20.74], [-5.96, 12.08, 20.83], [-0.01, 1.99, 20.83], [3.89, 7.96, 22.7], [-5.96, 9.99, 22.85], [-6.46, 9.84, 24.72], [1.77, 3.71, 24.98], [-0.36, 1.65, 24.85], [0.01, 4.06, 6.96], [1.98, 6.01, 6.91], [2.0, 6.11, 8.8], [1.99, 8.01, 8.81], [-0.01, 6.02, 8.82], [0.0, 4.05, 10.86], [1.99, 6.01, 10.85], [1.99, 6.13, 12.82], [1.99, 7.99, 12.82], [0.0, 6.01, 12.82], [0.0, 4.05, 14.81], [1.99, 6.01, 14.81], [1.99, 6.13, 16.8], [1.99, 7.99, 16.8], [0.0, 6.01, 16.8], [0.0, 4.05, 18.79], [1.99, 6.01, 18.79], [1.99, 6.03, 20.66], [1.99, 7.99, 20.82], [0.04, 6.02, 20.81], [0.04, 4.07, 22.69], [2.01, 5.99, 23.09], [2.15, 5.66, 24.97], [2.14, 7.26, 26.1], [-0.02, 5.99, 25.13], [0.01, 8.1, 6.96], [1.98, 10.04, 6.91], [-1.97, 2.07, 8.8], [-1.99, 3.97, 8.81], [-0.01, 10.06, 8.82], [0.0, 8.09, 10.86], [1.99, 10.05, 10.85], [-1.99, 2.09, 12.82], [-1.99, 3.95, 12.82], [0.0, 10.05, 12.82], [0.0, 8.09, 14.81], [1.99, 10.05, 14.81], [-1.99, 2.09, 16.8], [-1.99, 3.95, 16.8], [0.0, 10.05, 16.8], [0.0, 8.09, 18.79], [1.99, 10.05, 18.79], [-1.99, 2.06, 20.72], [-1.98, 3.98, 20.78], [-0.01, 10.07, 20.8], [0.01, 8.08, 22.65], [1.9, 10.07, 22.81], [-2.12, 2.41, 24.69], [-1.89, 4.19, 24.87], [0.12, 9.94, 25.19], [-1.4, 10.1, 36.29], [1.38, 8.49, 35.32], [-2.99, 9.3, 33.44], [-0.21, 7.68, 32.48], [-1.4, 10.09, 30.48], [1.3, 8.56, 29.7], [-2.93, 9.23, 27.55], [-0.05, 7.85, 26.31], [-3.79, 14.95, 36.29], [-4.98, 5.26, 35.32], [2.58, 6.07, 33.44], [-2.59, 12.53, 32.48], [-3.74, 15.04, 30.46], [-1.16, 13.26, 29.59], [2.5, 6.11, 27.98], [-2.82, 12.46, 26.71], [-2.2, 3.64, 36.29], [0.59, 2.03, 35.32], [0.2, 10.92, 33.44], [-1.0, 1.22, 32.48], [-2.2, 3.71, 30.26], [0.61, 2.08, 29.58], [0.17, 10.77, 27.52], [-0.86, 1.02, 26.92], [-4.58, 8.49, 36.29], [-1.8, 6.87, 35.32], [-6.17, 7.68, 33.44], [-3.39, 6.07, 32.48], [-4.53, 8.42, 30.35], [-1.58, 6.85, 29.37], [-6.06, 7.84, 27.35], [-3.67, 5.92, 27.02], [0.98, 5.26, 36.29], [-4.19, 11.72, 35.32], [-0.6, 4.45, 33.44], [-5.78, 10.91, 32.48], [0.96, 5.21, 30.55], [-4.13, 11.68, 29.77], [-0.63, 4.52, 26.81], [-5.55, 11.13, 27.04]], "relaxed_positions_A": [[-3.97, 4.06, 6.96], [-2.0, 6.01, 6.91], [-1.97, 6.11, 8.8], [-1.99, 8.01, 8.81], [-3.98, 6.02, 8.82], [-3.97, 4.05, 10.86], [-1.99, 6.01, 10.85], [-1.99, 6.13, 12.82], [-1.99, 7.99, 12.82], [-3.98, 6.01, 12.82], [-3.98, 4.05, 14.81], [-1.99, 6.01, 14.81], [-1.99, 6.13, 16.8], [-1.99, 7.99, 16.8], [-3.98, 6.01, 16.8], [-3.98, 4.05, 18.79], [-1.99, 6.01, 18.79], [-1.98, 6.07, 20.71], [-1.97, 8.04, 20.82], [-3.96, 6.07, 20.8], [-4.02, 4.12, 22.61], [-1.92, 6.0, 22.85], [-1.96, 6.26, 24.71], [-1.73, 8.12, 24.91], [-3.91, 6.28, 24.81], [-3.97, 8.1, 6.96], [-2.0, 10.04, 6.91], [-1.97, 10.15, 8.8], [-1.99, 12.04, 8.81], [-3.98, 10.06, 8.82], [-3.97, 8.09, 10.86], [-1.99, 10.05, 10.85], [-1.99, 10.16, 12.82], [-1.99, 12.03, 12.82], [-3.98, 10.05, 12.82], [-3.98, 8.09, 14.81], [-1.99, 10.05, 14.81], [-1.99, 10.16, 16.8], [-1.99, 12.03, 16.8], [-3.98, 10.05, 16.8], [-3.98, 8.09, 18.79], [-1.99, 10.05, 18.79], [-1.99, 10.11, 20.71], [-1.99, 12.09, 20.8], [-3.96, 10.07, 20.81], [-3.94, 8.08, 22.68], [-1.98, 10.09, 22.93], [-1.77, 10.23, 24.81], [-1.63, 12.15, 24.82], [-3.42, 10.41, 25.87], [-3.97, 12.13, 6.96], [-2.0, 14.08, 6.91], [-5.95, 6.11, 8.8], [-5.97, 8.01, 8.81], [-3.98, 14.09, 8.82], [-3.97, 12.13, 10.86], [-1.99, 14.09, 10.85], [-5.96, 6.13, 12.82], [-5.96, 7.99, 12.82], [-3.98, 14.09, 12.82], [-3.98, 12.13, 14.81], [-1.99, 14.09, 14.81], [-5.96, 6.13, 16.8], [-5.96, 7.99, 16.8], [-3.98, 14.09, 16.8], [-3.98, 12.13, 18.79], [-1.99, 14.09, 18.79], [-5.98, 6.07, 20.73], [-5.98, 8.06, 20.78], [-4.0, 14.1, 20.82], [-3.97, 12.07, 22.72], [-5.96, 6.1, 22.77], [-5.92, 6.11, 24.67], [-6.22, 7.98, 25.18], [-3.81, 13.69, 25.01], [0.01, 0.02, 6.96], [-5.97, 10.04, 6.91], [-5.95, 10.15, 8.8], [-5.97, 12.04, 8.81], [-0.01, 1.98, 8.82], [0.0, 0.01, 10.86], [-5.97, 10.05, 10.85], [-5.96, 10.16, 12.82], [-5.96, 12.03, 12.82], [0.0, 1.97, 12.82], [0.0, 0.01, 14.81], [-5.96, 10.05, 14.81], [-5.96, 10.16, 16.8], [-5.96, 12.03, 16.8], [0.0, 1.97, 16.8], [0.0, 0.01, 18.79], [-5.96, 10.05, 18.79], [-5.97, 10.04, 20.73], [-5.97, 12.09, 20.85], [-0.01, 2.0, 20.85], [3.86, 7.99, 22.69], [-5.92, 9.93, 22.85], [-6.4, 9.85, 24.68], [1.95, 3.66, 24.93], [-0.31, 1.95, 24.82], [0.01, 4.06, 6.96], [1.98, 6.01, 6.91], [2.0, 6.11, 8.8], [1.99, 8.01, 8.81], [-0.01, 6.02, 8.82], [0.0, 4.05, 10.86], [1.99, 6.01, 10.85], [1.99, 6.13, 12.82], [1.99, 7.99, 12.82], [0.0, 6.01, 12.82], [0.0, 4.05, 14.81], [1.99, 6.01, 14.81], [1.99, 6.13, 16.8], [1.99, 7.99, 16.8], [0.0, 6.01, 16.8], [0.0, 4.05, 18.79], [1.99, 6.01, 18.79], [1.99, 6.03, 20.68], [1.98, 8.01, 20.84], [0.02, 6.03, 20.81], [0.06, 4.07, 22.68], [1.99, 5.98, 23.11], [2.16, 5.59, 25.0], [2.19, 7.24, 26.06], [-0.09, 5.89, 25.23], [0.01, 8.1, 6.96], [1.98, 10.04, 6.91], [-1.97, 2.07, 8.8], [-1.99, 3.97, 8.81], [-0.01, 10.06, 8.82], [0.0, 8.09, 10.86], [1.99, 10.05, 10.85], [-1.99, 2.09, 12.82], [-1.99, 3.95, 12.82], [0.0, 10.05, 12.82], [0.0, 8.09, 14.81], [1.99, 10.05, 14.81], [-1.99, 2.09, 16.8], [-1.99, 3.95, 16.8], [0.0, 10.05, 16.8], [0.0, 8.09, 18.79], [1.99, 10.05, 18.79], [-1.99, 2.06, 20.75], [-1.97, 4.01, 20.79], [-0.02, 10.08, 20.8], [0.02, 8.08, 22.64], [1.86, 10.12, 22.85], [-2.15, 2.57, 24.72], [-2.28, 4.21, 25.73], [0.13, 9.92, 25.2], [-1.42, 10.06, 36.41], [1.36, 8.45, 35.44], [-3.0, 9.26, 33.55], [-0.23, 7.64, 32.59], [-1.38, 10.02, 30.46], [1.34, 8.5, 29.71], [-2.89, 9.11, 27.48], [0.05, 7.86, 26.29], [-3.81, 14.91, 36.41], [-5.0, 5.22, 35.44], [2.56, 6.03, 33.55], [-2.61, 12.49, 32.59], [-3.73, 15.02, 30.53], [-1.11, 13.18, 29.6], [2.56, 6.1, 27.93], [-2.79, 12.44, 26.69], [-2.22, 3.6, 36.41], [0.57, 1.99, 35.44], [0.18, 10.88, 33.55], [-1.02, 1.18, 32.59], [-2.22, 3.66, 30.43], [0.55, 2.08, 29.54], [0.45, 10.75, 27.44], [-0.79, 0.97, 26.7], [-4.6, 8.45, 36.41], [-1.82, 6.83, 35.44], [-6.18, 7.65, 33.55], [-3.41, 6.03, 32.59], [-4.52, 8.37, 30.41], [-1.69, 6.78, 29.45], [-6.04, 7.8, 27.43], [-3.7, 5.71, 26.87], [0.97, 5.22, 36.41], [-4.2, 11.68, 35.44], [-0.62, 4.42, 33.55], [-5.79, 10.87, 32.59], [0.98, 5.22, 30.56], [-4.15, 11.61, 29.82], [-0.54, 4.6, 27.12], [-5.48, 11.11, 26.99]], "largest_force_eV_per_A": 0.202}, "notes_on_the_results": {"warnings": ["The Fermi level has reached r²SCAN's own conduction band, whose carriers hold it back, so the barriers are less sure. The edges are read just behind the relaxed atoms.", "The joined cell has rearranged, moving an atom of O in BaTiO₃ by 1.5 Å, and another search could end elsewhere.", "The crystals have begun to react or mix, and the values include that. These atoms have lost at least half of their shortest bonds to their own crystal, and are bonded to the other: 1 O of BaTiO₃ (from Ti to Lu).", "Relaxation hadn't settled in the joined cell (0.20 eV/Å).", "The 4f electrons of Lu are held in the core, as for a trivalent atom. The earlier builds, which ran the first relaxations and any first HSE06 run, had pslibrary's PAW files with an added f projector that was set by agreement with VASP."]}, "run_times": ["structure search with the learned potential PET-MAD and D3 (190 atoms): 835 s on 16 vCPUs (AMD EPYC).", "r²SCAN+rVV10 potentials and edges of a bulk crystal in our DFT code (5 atoms): 7 s on 16 vCPUs (Intel Xeon).", "HSE06 band edges of a bulk crystal in our DFT code (5 atoms): 14 s on 16 vCPUs (Intel Xeon).", "r²SCAN+rVV10 relaxation of a slab in our DFT code, 4 runs (40 to 190 atoms): 86 to 5,345 s each on 16 vCPUs (AMD EPYC).", "r²SCAN+rVV10 single point of a slab in our DFT code (190 atoms): 2,060 s on 60 vCPUs (Intel Xeon).", "r²SCAN+rVV10 relaxation of a slab in our DFT code (150 atoms): 80 s on 16 vCPUs (AMD EPYC).", "r²SCAN+rVV10 single point of a slab in our DFT code (150 atoms): 147 s on 16 vCPUs (AMD EPYC).", "r²SCAN+rVV10 single point of a slab in our DFT code (40 atoms): 167 s on 16 vCPUs (Intel Xeon).", "r²SCAN+rVV10 single point of a slab in our DFT code (190 atoms): 682 s on 32 vCPUs (Intel Xeon).", "r²SCAN+rVV10 single point of a slab in our DFT code (150 atoms): 112 s on 16 vCPUs (AMD EPYC).", "r²SCAN+rVV10 single point of a slab in our DFT code (40 atoms): 255 s on 8 vCPUs (Intel Xeon).", "potentials and band edges of a bulk crystal in our DFT code, in r²SCAN+rVV10 (5 atoms): 9 s on 16 vCPUs (AMD EPYC).", "HSE06 band edges of BaTiO₃, at listed points and over the zone, in our DFT code (5 atoms): 11 s on 16 vCPUs (AMD EPYC)."]}